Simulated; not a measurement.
{"formula": "YNi4In8", "space_group": "I4/mmm", "property": "orbital make-up of the electronic states", "method": {"name": "r²SCAN, with Löwdin's projections of the states", "program": "our DFT code", "known_error": "In our tests on 61 crystals, our DFT code and VASP agreed within 0.05 eV on a centre and 1 point on a share nine times in ten, but another choice of orbitals often changes a share by 10 to 60% of itself, and typically moves a centre by 0.1 eV, or by 0.3 for an early metal's d and 0.7 for a metal's p."}, "notes": ["Our DFT code projects the states on free atoms' orbitals, made orthogonal by Löwdin's method, and our own script averages over energy, so counts and shares are approximate.", "A shell's centre is the mean energy of the middle 80% of its filled states, over all its element's atoms, and its marks are the means around their 10% and 90% points. Its count includes its share of the bonds, so a formally empty shell has one too.", "Energies are from the Fermi level, and states are counted down to −12 eV, or −17 for Y 4d, In 5s and In 5p. A shell may have gaps between its marks, so its centre is a mean and needn't be a level. Weight in a distant band can pull a mark far out, and the centre too.", "Densities of states are of both spins, and are converged to about 5%, except beside narrow peaks and in dips. Those at the Fermi level are averaged over about 0.1 eV, so beside a steep edge they take in its tail.", "The rest of the states lies in shells that aren't named, such as most elements' outer s, or in no orbital, as between the atoms. Most metals' empty p shells aren't projected on, so their neighbours' counts and shares take in part of that weight.", "The d shell of Y is wide enough to take in part of the neighbours' states, so its weight in the filled states and at the Fermi level can be too high.", "These states are calculated without spin–orbit coupling, which would split In 5p."], "values": {"filled_shells": {"Y 4d": {"electrons_per_atom": 2.3, "centre_eV": -2.39, "lower_mark_eV": -6.5, "upper_mark_eV": -0.4}, "Ni 3d": {"electrons_per_atom": 9.0, "centre_eV": -1.71, "lower_mark_eV": -2.9, "upper_mark_eV": -0.8}, "In 5s": {"electrons_per_atom": 1.0, "centre_eV": -6.35, "lower_mark_eV": -9.8, "upper_mark_eV": -2.5}, "In 5p": {"electrons_per_atom": 2.2, "centre_eV": -3.91, "lower_mark_eV": -8.3, "upper_mark_eV": -1.0}}, "states_at_the_fermi_level_per_eV_per_atom": 0.38, "mean_states_per_eV_per_atom_in_ranges_from_the_fermi_level": {"−1.5 to 0 eV": 0.94, "−0.3 to 0 eV": 0.43, "0 to 0.3 eV": 0.37, "0 to 1.5 eV": 0.34}, "shares_at_the_fermi_level_percent": {"Ni 3d": 45, "In 5p": 30, "Y 4d": 13, "In 5s": 8, "the rest": 5}, "states_at_the_fermi_level_per_eV_per_atom_of_its_element": {"Y 4d": 0.65, "Ni 3d": 0.55, "In 5s": 0.046, "In 5p": 0.18}}, "structure": {"cell": {"a": 9.275, "c": 5.597}, "sites": [["Y", "2a", 0, 0, 0], ["Ni", "8f", 0.25, 0.25, 0.25], ["In", "8i", 0.3328, 0, 0], ["In", "8j", 0.2781, 0.5, 0]], "relaxed_in": "r²SCAN", "starting_structure": "a guess, made by putting other elements into a known structure and scaling its cell"}, "ground_state": {"method": "r²SCAN", "program": "our DFT code", "energy_above_hull_meV_per_atom": 106, "magnetic_order": "none"}, "notes_on_the_results": {"notes": ["Within 1.5 eV of the Fermi level the density of states, per eV and atom and averaged over about 0.1 eV, is highest (2.01) at −1.15 eV. It stays above half of that from −2.38 to −0.98 eV, which reaches beyond those 1.5 eV. Within 1.5 eV of the Fermi level it is lowest (0.30) at +0.60 eV."]}, "run_times": {"this_property": ["Our DFT code, r²SCAN single point with density of states (13 atoms, 8×8×8 k-mesh, 14×14×14 k-mesh for the density of states): 65 s on 16 vCPUs (Intel Xeon)."]}}